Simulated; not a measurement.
{"property": "ideal shear strength", "host": "ZnO", "host_structure": "wurtzite", "load": "shear on (0 0 0 1) along [1 -1 0 0]", "hydrostatic_pressure_GPa": -2, "series": ["The ideal strength of wurtzite ZnO in shear on (0 0 0 1) along [1 -1 0 0], by pressure"], "definition": "The crystal's (0 0 0 1) planes, whose normal is z, are sheared evenly towards [1 -1 0 0], which is x, with its atoms and the other five stresses relaxed. The pressure, which is negative in tension, is applied first and kept. Strains are from that state, and stresses are beyond it. The ideal strength is the first peak of the true stress against the engineering strain, along a path that keeps the cell's periodicity and the symmetry that the load leaves. It is an upper bound for a crystal with no defects, and real ones usually fail far below it.", "method": "r²SCAN, PBEsol and RPBE each relaxed the crystal and followed its own path, in VASP 6.6.1 (a patched build), in a cell of 4 atoms with 3,000 k-points and Gaussian smearing of 0.1 eV. All values are from plane waves to 600 eV and the PAW datasets Zn_GW and O_GW_new. Stresses were corrected for the basis's Pulay stress. An optimiser of ours relaxed whatever the load's symmetry leaves free, until what was left should change the stress by about 1% or 0.02 GPa, though a point, even the peak, can be some 6% high where the crystal is about to give way. The highest point was then nudged, within that symmetry, and relaxed again more tightly. A fall of under 2% or 0.03 GPa isn't counted as a peak. The peak is the highest calculated point, so its strain can be off by half a step, and its stress can be about 2% low. HSE06 is a single point at r²SCAN's peak, on 144 k-points. Its stress is the slope of its energy along that path, with r²SCAN's change to the finer mesh added, so it only estimates its own peak. The runs had no spin. r²SCAN's path was tested near its highest stress, and further back if it was unstable there. The test took the phonons by finite displacements (Phonopy), at the 8 wavevectors of a supercell of 32 atoms with 72 k-points, and long waves in every direction from the elastic constants under that stress. It misses instabilities at other wavevectors, and any that has healed by that strain. Wavevectors are in the conventional cell's reciprocal vectors. Gaps are those on the k-mesh. There is no spin–orbit coupling, zero-point motion or temperature.", "known_errors": "Values of this sort haven't been checked against measurements. In a sample of cases, a finer k-mesh with less smearing moved most peaks by under 1%, but several metals' by up to 7%. Where a curve pauses, the mesh can also decide whether that pause counts as the first peak, and so change the value severalfold. Single points in a second code, our DFT code, on the same structures gave most peak stresses within 2%, and all over 1 GPa within 6%. Where PBEsol's peak was estimated in the same way as HSE06's, as a test, it missed that functional's own by 1% at the median, but by over 10% in a few cases.", "peak_stress_GPa": {"r2SCAN": 8.78, "PBEsol": 8.44, "RPBE": 8.62, "HSE06": 9.87}, "agreement": "The methods span 1.43 GPa, or 16% of their mean size.", "strain_at_the_peak_percent": {"r2SCAN": 33.3, "PBEsol": 33.3, "RPBE": 35.0}, "how_the_path_ends": {"r2SCAN, PBEsol and RPBE": "The stress passes through a smooth peak."}, "earlier_instability": "In r²SCAN no tested phonon or long wave is clearly unstable at a strain of 31.5%, where the stress is 99% of its highest.", "unstrained_crystal": {"space_group": "P6_3mc (186)", "conventional_cell_to_which_the_indices_refer": {"r2SCAN": {"a_ang": 3.255, "c_ang": 5.242, "gamma": 120.0}, "PBEsol": {"a_ang": 3.247, "c_ang": 5.243, "gamma": 120.0}, "RPBE": {"a_ang": 3.34, "c_ang": 5.389, "gamma": 120.0}}, "structure_r2SCAN": {"cell_ang": [[2.819, 1.627, 0.0], [-2.819, 1.627, 0.0], [0.0, 0.0, 5.242]], "atoms_ang": ["Zn -0.940 1.627 -0.007", "Zn 0.940 1.627 2.614", "O -0.940 1.627 1.984", "O 0.940 1.627 4.605"]}}, "path_r2SCAN": {"columns": ["strain_percent", "stress_GPa", "enthalpy_meV_per_atom", "volume_change_percent", "strain_along_z_percent", "the_Zn–O_bond_that_stretches_most_ang", "gap_eV"], "rows": ["0.0 | 0.0 | 0.0 | 0.0 | 0.0 | 1.991 | 1.21", "1.4 | 0.57 | 0.3 | 0.0 | 0.0 | 1.991 | 1.21", "3.5 | 1.39 | 1.8 | -0.1 | 0.0 | 1.991 | 1.19", "7.0 | 2.71 | 7.3 | -0.2 | 0.1 | 1.992 | 1.15", "10.5 | 3.94 | 16.1 | -0.5 | 0.2 | 1.994 | 1.11", "14.0 | 5.07 | 28.2 | -0.9 | 0.3 | 1.997 | 1.08", "17.5 | 6.12 | 43.2 | -1.4 | 0.4 | 2.004 | 1.04", "21.0 | 7.04 | 61.1 | -2.1 | 0.4 | 2.013 | 1.02", "24.5 | 7.79 | 81.3 | -2.9 | 0.4 | 2.022 | 1.0", "28.0 | 8.35 | 103.2 | -3.8 | 0.4 | 2.036 | 1.0", "31.5 | 8.69 | 126.2 | -4.8 | 0.4 | 2.057 | 1.0", "33.3 | 8.78 | 138.3 | -5.4 | 0.4 | 2.073 | 1.0", "35.0 | 8.72 | 149.1 | -5.9 | 0.3 | 2.089 | 1.01", "36.8 | 8.47 | 159.9 | -6.4 | 0.3 | 2.118 | 1.03", "38.5 | 7.88 | 169.8 | -7.0 | 0.4 | 2.162 | 1.05"]}, "tests_of_stability_r2SCAN": {"columns": ["strain_percent", "lowest_phonon", "stiffness_of_the_softest_long_wave_GPa"], "rows": ["31.5 | 1.18 THz at q = (0, 0, 0.5) | 5.8"]}, "path_PBEsol_strain_percent_and_stress_GPa": "0.0 0.0; 1.4 0.53; 3.5 1.31; 7.0 2.59; 10.5 3.8; 14.0 4.93; 17.5 5.94; 21.0 6.8; 24.5 7.52; 28.0 8.06; 31.5 8.41; 33.3 8.44; 35.0 8.42; 36.8 8.12", "path_RPBE_strain_percent_and_stress_GPa": "0.0 0.0; 1.4 0.54; 3.5 1.33; 7.0 2.62; 10.5 3.84; 14.0 4.97; 17.5 5.99; 21.0 6.87; 24.5 7.59; 28.0 8.15; 31.5 8.53; 33.6 8.62; 35.0 8.62; 36.8 8.3", "at_the_highest_stress_r2SCAN": {"space_group": "Cm (8)", "stresses_xx_yy_zz_yz_xz_xy_GPa_tension_positive": [0.0, 0.01, 0.01, 0.0, 8.78, 0.0], "bonds_in_the_cell_with_their_lengths_unstrained_and_here_ang": ["1 Zn–O: 1.99 to 2.07", "1 Zn–O: 1.98 to 2.04", "1 Zn–O: 1.98 to 2.01", "2 Zn–O: 1.98 to 2.00", "1 Zn–O: 1.99 to 1.99", "2 Zn–O: 1.98 to 1.96"], "structure": {"cell_ang": [[2.638, 1.64, 0.0], [-2.638, 1.64, 0.0], [1.748, 0.0, 5.26]], "atoms_ang": ["Zn -0.929 1.640 0.066", "Zn 1.617 1.640 2.712", "O -0.274 1.640 1.942", "O 2.652 1.640 4.507"]}}, "gaps_there_on_HSE06's_mesh_eV": {"HSE06": 2.16, "r2SCAN": 1.0}, "run_times": ["r²SCAN relaxation of the crystal, in VASP, 2 runs (4 atoms): 152 to 609 s each on 16 vCPUs (AMD EPYC, Intel Xeon).", "r²SCAN relaxations along the path, in VASP, 5 runs (4 atoms): 626 to 1,494 s each on 16 vCPUs (AMD EPYC).", "HSE06 single point at the peak, in VASP (4 atoms): 628 s on 32 vCPUs (AMD EPYC).", "r²SCAN single point at the peak, in VASP (4 atoms): 25 s on 16 vCPUs (Intel Xeon).", "r²SCAN phonons and stiffness of the unstrained crystal, in VASP (32 atoms): 4,024 s on 32 vCPUs (AMD EPYC).", "r²SCAN phonons and stiffness of the strained crystal, in VASP (32 atoms): 16,480 s on 32 vCPUs (AMD EPYC).", "PBEsol relaxation of the crystal, in VASP (4 atoms): 59 s on 16 vCPUs (AMD EPYC).", "PBEsol relaxations along the path, in VASP, 2 runs (4 atoms): 1,139 to 1,266 s each on 16 vCPUs (AMD EPYC).", "RPBE relaxation of the crystal, in VASP (4 atoms): 66 s on 16 vCPUs (AMD EPYC).", "RPBE relaxations along the path, in VASP, 2 runs (4 atoms): 404 to 1,318 s each on 16 vCPUs (Intel Xeon)."]}